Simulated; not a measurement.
{"property": "how strain changes a point defect's energies", "host": "monoclinic HfO2", "formula": "HfO2", "defect": "In on a site of Hf paired with Ti on a site of Hf", "symbol": "In_Hf–Ti_Hf", "method": "Plane-wave PAW DFT, in a supercell of 144 sites with one k-point away from Γ, Gaussian smearing of 0.01 eV and no symmetry, at 0 K and without vibrations, dispersion or spin–orbit coupling. Each charge starts from its own lowest site, structure and spin, which a search of many sites, rebonded shapes and random moves had found in r²SCAN and HSE06, without strain and with an older build. HSE06 relaxed the atoms to 0.005 eV/Å without strain, and to 0.01 at each strain of the series. DD-r²SCAN and r²SCAN each moved the atoms again, without strain. Each method has its own lattice and elastic constants, and its cutoff's middle is 510 eV in HSE06, 570 eV in DD-r²SCAN and 570 eV in r²SCAN. DD-r²SCAN is a dielectric-dependent global hybrid on r²SCAN, whose 22.0% of exact exchange is the inverse of r²SCAN's optical permittivity. Each relaxed cell was searched for lower electronic states, with an open shell's net spin held. A strained one starts from the unstrained structure and magnetic order, so another form may come lower under strain. Dipoles come from the stress less the perfect supercell's, averaged over the defect's own symmetry. Charged formation energies have Kumagai and Oba's correction, with r²SCAN's static permittivity and its slope in the strain. Their dipoles take the band edge's own slope, in place of the program's estimated offset.", "known_error": "Against measurements, and as a share of their mean size, HSE06 missed the volumes of 12 dopants in Si, Ge, GaAs and diamond by 20% on average, the pressure shifts of 16 levels in Si, Ge, GaAs and InP by 19%, and the traceless dipoles of 6 defects in Si and diamond by 26%, with every clear sign right. Most of those levels' shifts are largely the band's own. No other host was checked, and so no oxide or nitride.", "definitions": "Strain and stress are positive in tension. The conventional cell's a lies along x and its b in the plane of x and y, and tensors are listed as xx, yy, zz, yz, xz and xy. The elastic dipole is minus the formation energy's slope in the strain, with the atoms' chemical potentials fixed. The relaxation volume is that energy's slope in the pressure, where 1 Å³ is 6.24 meV/GPa. It's the crystal's change of volume at a fixed number of sites. An atom's listed neighbours are only its nearest, and may leave out bonds that are over about a tenth longer. A charged defect's values depend on where its electrons go, and have the Fermi level tied to the valence band's top unless they name the conduction band. Where a strain splits either edge, dipoles and slopes take its mean, while the series takes the highest valence state and the lowest conduction one. Under biaxial strain the crystal is a film on the named plane with a free face, and under uniaxial stress a bar along the named direction with free sides, both by linear elasticity. The values hold only for the printed form and its copies under the host's symmetry. Any form on an unlike site or along an unlike bond wasn't strained, though it can lie close in energy and have slopes of the other sign.", "notes": ["At the charge -2: In the search this pair lay above its separated parts at every Fermi level, so it isn't bound, and would last only while they can't move.", "At the charge -3: In the search this pair lay above its separated parts at every Fermi level, so it isn't bound, and would last only while they can't move.", "By the search it can also take the charge 0 and +1, at which it wasn't strained.", "All the methods share a supercell and k-point that needn't have the host's symmetry. Where an unpaired electron has nearly equal orbitals to choose from, that can pick one or turn the dipole."], "host_crystal": {"space_group": "P2_1/c", "a_b_c_Å": {"HSE06": [5.127, 5.174, 5.302], "DD-r²SCAN": [5.102, 5.164, 5.274], "r²SCAN": [5.113, 5.182, 5.295]}, "β_in_HSE06_degrees": 99.6, "volume_per_atom_Å3": {"HSE06": 11.56, "DD-r²SCAN": 11.42, "r²SCAN": 11.53}, "bulk_modulus_GPa": {"HSE06": 209, "DD-r²SCAN": 202, "r²SCAN": 195}, "elastic_constants_in_HSE06_GPa": {"C11": 358, "C12": 180, "C13": 107, "C15": 45, "C22": 421, "C23": 174, "C25": -9, "C33": 305, "C35": 2, "C44": 97, "C46": -11, "C55": 101, "C66": 141}, "band_gap_eV": {"HSE06": 5.72, "DD-r²SCAN": 6.59, "r²SCAN": 4.59}, "gap_under_pressure_meV_per_GPa": {"HSE06": 0.4, "DD-r²SCAN": 7.8, "r²SCAN": 5.4}, "dipole_to_add_per_unit_charge_for_the_conduction_band_in_HSE06_eV": [0.9, 1.7, -2.1, 0.0, -2.7, 0.0]}, "states": [{"charge": -1, "net_spin_μB": 0, "structure_in_HSE06": {"point_group_within_0.1_Å": "1", "in_words": "One In has 7 O at 2.10 to 2.41 Å, and lies on a site of Hf, which in the perfect crystal has 7 neighbours at a mean 2.15 Å. One Ti has 5 O at 1.80 to 2.11 Å and 2 O at 2.31 to 2.43 Å, and lies on a site of Hf, which in the perfect crystal has 7 neighbours at a mean 2.15 Å.", "nearest_atoms_Å": ["In -1.39 1.25 0.24", "Ti 1.38 -1.25 -0.24", "O 0.43 0.08 0.51", "O -0.17 -2.35 -0.50", "O 0.74 -0.63 -2.04", "O 2.10 -2.65 1.14", "O -0.23 2.83 -0.54", "O 2.98 -0.21 -1.13", "O -2.10 -0.17 -1.21", "O -0.63 1.97 2.14", "O -3.03 2.44 1.23", "O -2.56 -0.28 1.45", "O 2.58 -2.84 -1.43", "O -2.61 2.41 -1.48", "O 2.69 -0.17 1.50"]}, "Bader_charges_and_volumes_in_HSE06": "In +2.05 e and 11.1 Å³; Ti +2.42 e and 7.2 Å³; the perfect host's Hf +2.77 e and 9.8 Å³; the perfect host's O -1.39 e and 12.5 Å³", "elastic_dipole_eV": {"HSE06": [0.6, -5.9, -1.5, 1.1, 0.7, 1.5], "DD-r²SCAN": [0.8, -6.8, -0.7, 1.0, 0.3, 1.5], "r²SCAN": [1.3, -5.3, -0.7, 0.9, 0.3, 1.3]}, "relaxation_volume_Å3": {"HSE06": -1.0, "DD-r²SCAN": -0.4, "r²SCAN": -0.2}, "relaxation_volume_with_the_Fermi_level_at_the_conduction_band_Å3": {"HSE06": -1.1, "DD-r²SCAN": -1.6, "r²SCAN": -1.1}, "slopes_of_the_formation_energy": {"meV_per_%_of_biaxial_strain": {"(0 0 1)": {"HSE06": 41, "DD-r²SCAN": 54, "r²SCAN": 35}}, "meV_per_%_of_strain_under_uniaxial_stress": {"[1 0 0]": {"HSE06": -28, "DD-r²SCAN": -34, "r²SCAN": -33}}}}, {"charge": -2, "net_spin_μB": 1, "structure_in_HSE06": {"point_group_within_0.04_Å": "1", "in_words": "One In has 7 O at 2.10 to 2.44 Å, and lies on a site of Hf, which in the perfect crystal has 7 neighbours at a mean 2.15 Å. One Ti has 7 O at 1.93 to 2.40 Å, and lies on a site of Hf, which in the perfect crystal has 7 neighbours at a mean 2.15 Å. The largest moments, in μB, are 0.87 on Ti.", "nearest_atoms_Å": ["In -1.40 1.25 0.25", "Ti 1.40 -1.25 -0.25", "O 0.39 0.20 0.54", "O -0.26 -2.39 -0.51", "O 0.69 -0.60 -2.09", "O -0.29 2.88 -0.52", "O -2.16 -0.16 -1.21", "O 3.02 -0.15 -1.19", "O 2.08 -2.74 1.23", "O -0.68 2.00 2.19", "O 2.54 -2.83 -1.42", "O -2.61 -0.27 1.46", "O -3.08 2.45 1.23", "O 2.66 -0.18 1.49", "O -2.66 2.42 -1.48"]}, "Bader_charges_and_volumes_in_HSE06": "In +2.04 e and 11.1 Å³; Ti +2.09 e and 8.4 Å³", "elastic_dipole_eV": {"HSE06": [8.3, -0.6, 0.7, -0.1, 0.3, 1.2], "DD-r²SCAN": [9.3, -1.0, 2.8, -0.3, 0.0, 1.2], "r²SCAN": [8.9, -0.6, 2.5, -0.2, 0.0, 1.4]}, "relaxation_volume_Å3": {"HSE06": 2.7, "DD-r²SCAN": 4.3, "r²SCAN": 4.1}, "relaxation_volume_with_the_Fermi_level_at_the_conduction_band_Å3": {"HSE06": 2.6, "DD-r²SCAN": 1.8, "r²SCAN": 2.4}, "slopes_of_the_formation_energy": {"meV_per_%_of_biaxial_strain": {"(0 0 1)": {"HSE06": -69, "DD-r²SCAN": -56, "r²SCAN": -60}}, "meV_per_%_of_strain_under_uniaxial_stress": {"[1 0 0]": {"HSE06": -83, "DD-r²SCAN": -95, "r²SCAN": -89}}}}, {"charge": -3, "net_spin_μB": 2, "structure_in_HSE06": {"point_group_within_0.04_Å": "1", "in_words": "One In has 7 O at 2.10 to 2.43 Å, and lies on a site of Hf, which in the perfect crystal has 7 neighbours at a mean 2.15 Å. One Ti has 7 O at 2.14 to 2.33 Å, and lies on a site of Hf, which in the perfect crystal has 7 neighbours at a mean 2.15 Å. The largest moments, in μB, are 1.58 on Ti.", "nearest_atoms_Å": ["In -0.18 1.48 1.29", "Ti 0.18 -1.48 -1.29", "O 1.59 0.41 1.62", "O 0.98 3.07 0.53", "O -0.95 0.11 -0.13", "O 1.99 -0.38 -1.03", "O 1.44 -3.04 -2.08", "O 0.99 -2.19 0.59", "O 0.57 2.21 3.25", "O -0.44 0.05 -2.82", "O -1.81 2.66 2.29", "O -1.46 -2.64 -0.27", "O -1.34 -0.07 2.52", "O -0.97 -2.58 -3.01", "O -1.40 2.66 -0.44"]}, "Bader_charges_and_volumes_in_HSE06": "In +2.04 e and 11.0 Å³; Ti +1.66 e and 10.1 Å³", "elastic_dipole_eV": {"HSE06": [18.7, 5.8, 4.7, -0.6, -0.8, -1.0], "DD-r²SCAN": [20.8, 5.7, 8.2, -0.5, -1.2, -1.1], "r²SCAN": [18.4, 4.5, 6.5, -0.5, -1.6, -0.5]}, "relaxation_volume_Å3": {"HSE06": 8.1, "DD-r²SCAN": 10.8, "r²SCAN": 9.6}, "relaxation_volume_with_the_Fermi_level_at_the_conduction_band_Å3": {"HSE06": 8.0, "DD-r²SCAN": 7.1, "r²SCAN": 7.0}, "slopes_of_the_formation_energy": {"meV_per_%_of_biaxial_strain": {"(0 0 1)": {"HSE06": -204, "DD-r²SCAN": -191, "r²SCAN": -173}}, "meV_per_%_of_strain_under_uniaxial_stress": {"[1 0 0]": {"HSE06": -162, "DD-r²SCAN": -185, "r²SCAN": -169}}}}], "levels": [{"transition": "(-1/-2)", "above_the_valence_band_eV": {"HSE06": 4.05, "DD-r²SCAN": 4.43, "r²SCAN": 3.62}, "growth_of_its_distance_from_the_valence_band_meV_per_GPa": {"HSE06": 23, "DD-r²SCAN": 29, "r²SCAN": 27}, "growth_of_its_distance_from_the_conduction_band_meV_per_GPa": {"HSE06": -23, "DD-r²SCAN": -21, "r²SCAN": -21}}, {"transition": "(-2/-3)", "notes": ["These charges' lowest forms are different centres, on unlike sites, along unlike axes or with their parts exchanged. So this level and its shifts hold only if the defect can move from one to the other.", "In r²SCAN it lies outside the gap."], "above_the_valence_band_eV": {"HSE06": 5.48, "DD-r²SCAN": 5.92, "r²SCAN": 4.63}, "growth_of_its_distance_from_the_valence_band_meV_per_GPa": {"HSE06": 34, "DD-r²SCAN": 41, "r²SCAN": 34}, "growth_of_its_distance_from_the_conduction_band_meV_per_GPa": {"HSE06": -33, "DD-r²SCAN": -33, "r²SCAN": -29}}], "agreement_of_the_methods": "Each of the defect's volumes and slopes has 3 methods. Of the 16 that aren't close to zero, they agree on every sign, and their range is a median 19% of the largest size. They agree on the order of the charges' volumes.", "series_in_HSE06": {"hydrostatic_pressure": {"volume_change_%": [-1.5, 0.0, 1.5], "pressure_GPa": [3.05, 0.0, -3.16], "band_gap_eV": [5.732, 5.718, 5.723], "charge_-1": {"change_in_formation_energy_meV": [-14, 0, 22], "mean_distance_from_In_to_its_6_nearest_O_Å": [2.181, 2.191, 2.202], "mean_distance_from_Ti_to_its_3_nearest_O_Å": [1.91, 1.906, 1.902]}, "charge_-2": {"change_in_formation_energy_meV": [70, 0, -42], "mean_distance_from_In_to_its_6_nearest_O_Å": [2.183, 2.192, 2.202], "mean_distance_from_Ti_to_its_3_nearest_O_Å": [2.012, 2.014, 2.016]}, "charge_-3": {"change_in_formation_energy_meV": [184, 0, -142], "mean_distance_from_In_to_its_6_nearest_O_Å": [2.174, 2.183, 2.192], "mean_distance_from_Ti_to_its_7_nearest_O_Å": [2.21, 2.225, 2.241]}, "(-1/-2)_above_the_valence_band_eV": [4.134, 4.049, 3.986], "(-2/-3)_between_different_centres_above_the_valence_band_eV": [5.597, 5.484, 5.384]}, "biaxial_strain_on_(0 0 1)": {"strain_%": [-2.0, -1.0, 0.0, 1.0, 2.0], "stress_GPa": [-8.91, -4.41, 0.0, 4.24, 8.28], "volume_change_per_unit_strain": 1.08, "band_gap_eV": [5.882, 5.782, 5.718, 5.67, 5.63], "rise_of_the_valence_top_beyond_its_mean_slope_meV": [-37, -8, 0, -7, -28], "charge_-1": {"change_in_formation_energy_meV": [-95, -46, 0, 36, 59], "mean_distance_from_In_to_its_6_nearest_O_Å": [2.165, 2.178, 2.191, 2.204, 2.217], "mean_distance_from_Ti_to_its_3_nearest_O_Å": [1.897, 1.903, 1.906, 1.907, 1.909]}, "charge_-2": {"change_in_formation_energy_meV": [165, 74, 0, -66, -127], "mean_distance_from_In_to_its_6_nearest_O_Å": [2.164, 2.178, 2.192, 2.206, 2.22], "mean_distance_from_Ti_to_its_3_nearest_O_Å": [1.995, 2.005, 2.014, 2.022, 2.031]}, "charge_-3": {"change_in_formation_energy_meV": [438, 208, 0, -196, -382], "mean_distance_from_In_to_its_6_nearest_O_Å": [2.157, 2.17, 2.183, 2.196, 2.21], "mean_distance_from_Ti_to_its_7_nearest_O_Å": [2.2, 2.212, 2.225, 2.238, 2.251]}, "(-1/-2)_above_the_valence_band_eV": [4.31, 4.169, 4.049, 3.948, 3.864], "(-2/-3)_between_different_centres_above_the_valence_band_eV": [5.757, 5.618, 5.484, 5.353, 5.229]}, "uniaxial_stress_along_[1 0 0]": {"strain_%": [-1.0, 0.0, 1.0], "stress_GPa": [-2.48, 0.0, 2.59], "volume_change_per_unit_strain": 0.49, "band_gap_eV": [5.737, 5.718, 5.7], "charge_-1": {"change_in_formation_energy_meV": [29, 0, -28], "mean_distance_from_In_to_its_6_nearest_O_Å": [2.188, 2.191, 2.195], "mean_distance_from_Ti_to_its_3_nearest_O_Å": [1.909, 1.906, 1.903]}, "charge_-2": {"change_in_formation_energy_meV": [84, 0, -83], "mean_distance_from_In_to_its_6_nearest_O_Å": [2.189, 2.192, 2.194], "mean_distance_from_Ti_to_its_3_nearest_O_Å": [2.014, 2.014, 2.014]}, "charge_-3": {"change_in_formation_energy_meV": [164, 0, -164], "mean_distance_from_In_to_its_6_nearest_O_Å": [2.18, 2.183, 2.186], "mean_distance_from_Ti_to_its_7_nearest_O_Å": [2.221, 2.225, 2.23]}, "(-1/-2)_above_the_valence_band_eV": [4.105, 4.049, 3.994], "(-2/-3)_between_different_centres_above_the_valence_band_eV": [5.564, 5.484, 5.403]}}, "run_times": ["HSE06 relaxation and search for lower states of the perfect supercell, in the DFT code (144 atoms): 42 s on one H200.", "HSE06 relaxation and search for lower states, in the DFT code, 3 runs (144 atoms): 41 to 59 s each on one H100.", "HSE06 relaxations and searches for lower states under strain of the perfect supercell, in the DFT code, 2 runs (144 atoms): 76 to 92 s each on one H200.", "HSE06 relaxations and searches for lower states under strain of the perfect supercell, in the DFT code (144 atoms): 138 s on one H100.", "HSE06 relaxations and searches for lower states under strain, in the DFT code, 3 runs (144 atoms): 296 to 399 s each on one H100.", "DD-r²SCAN relaxation and search for lower states of the perfect supercell, in the DFT code (144 atoms): 56 s on one H200.", "DD-r²SCAN relaxation and search for lower states, in the DFT code, 3 runs (144 atoms): 58 to 86 s each on one H100.", "r²SCAN relaxation and search for lower states of the perfect supercell, in the DFT code (144 atoms): 178 s on 16 vCPUs (AMD EPYC).", "r²SCAN relaxation and search for lower states, in the DFT code, 3 runs (144 atoms): 269 to 428 s each on 16 vCPUs (Intel Xeon 6975P-C, Intel Xeon Platinum 8488C)."]}